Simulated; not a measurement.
{"formula": "SrYO(BO3)", "space_group": "Pnma", "property": "lattice thermal conductivity", "of": {"temperature_K": 300}, "method": {"name": "the phonons' Boltzmann equation with three-phonon, four-phonon and isotope scattering, and wave-like tunnelling between branches, on forces from r²SCAN", "program": "The DFT code, phono3py 4.13 and FourPhonon 1.3, with our own scripts for the force constants", "known_error": "In our test of r²SCAN near 300 K on 44 crystals that are bonded in three dimensions, it lay typically 13% above single crystals' measured values and 50% above polycrystals', and one in ten was off by a factor of 2."}, "notes": ["The crystal is taken as perfectly ordered, and any mixing of its elements on one kind of site, as in a solid solution, would usually lower the conductivity, and greatly if their masses differ widely.", "The conductivity is a mean over directions, for the perfect lattice as it is at 0 K, whether or not that survives to this temperature.", "The force constants were fitted to the forces in 50 randomly displaced supercells, with Born charges found by perturbation theory with r²SCAN.", "The strongest bonds set the cubic forces' share, which says little of a loosely held atom.", "The carriers' medians are weighted by the heat that each mode carries, and that of the free path needn't be the product of the other two. These medians follow whichever modes still carry the heat, so more scattering can raise them.", "Branches are counted from the lowest at each wavevector.", "The phonons' mesh has 165 wavevectors, and a listed mode's share of the heat is that of all its equivalent wavevectors together. The modes nearest Γ also stand for the longer waves that the mesh misses, so their shares, and those of the lowest frequencies, depend on the mesh.", "Tunnelling between branches is in the conductivity, and is left out of the shares of the heat and of the medians.", "Wavevectors q are in the reciprocal axes of the conventional cell.", "The remaining notes are on the crystal's structure and ground state.", "The gap in r²SCAN is typically 20 to 30% too narrow, by our tests."], "values": {"conductivity_W_per_m_K": 3.6, "conductivity_by_axis_W_per_m_K": {"a": 3.0, "b": 4.9, "c": 3.0}, "isotopically_pure_conductivity_W_per_m_K": 3.7, "conductivity_in_100_nm_grains_W_per_m_K": 2.7, "conductivity_by_axis_within_one_100_nm_grain_W_per_m_K": {"a": 2.2, "b": 3.8, "c": 2.2}, "frequency_below_which_heat_is_carried_in_100_nm_grains_cm-1": {"50%": 82, "90%": 244}, "percent_of_heat_by_the_lowest_three_branches_in_100_nm_grains": 46, "lattice_thermal_diffusivity_mm2_per_s": 1.7, "isochoric_heat_capacity_MJ_per_m3_K": 2.16, "heat_carriers": {"median_free_path_nm": 19, "median_speed_km_per_s": 2.6, "median_lifetime_ps": 6.2, "percent_of_heat_capacity_that_carries_half_the_heat": 0.91}, "frequency_below_which_heat_is_carried_cm-1": {"50%": 61, "90%": 203}, "percent_of_heat_by_frequency_cm-1": {"0 to 50": 38, "50 to 100": 33, "100 to 150": 14, "150 to 200": 4, "200 to 250": 3, "250 to 300": 3, "over 300": 4}, "percent_of_heat_by_branch": {"1": 27, "2": 20, "3": 9, "4": 8, "5": 3, "6": 3, "7 to 84": 29}, "modes_that_carry_the_most_heat": [{"branch": 1, "at": "q = (0, 1/11, 0)", "equivalent_wavevectors": 2, "frequency_cm-1": 22, "speed_km_per_s": 2.6, "lifetime_ps": 96, "percent_of_heat": 4.8}, {"branch": 4, "at": "q = (1/3, 0, 0)", "equivalent_wavevectors": 2, "frequency_cm-1": 67, "speed_km_per_s": 6.3, "lifetime_ps": 12, "percent_of_heat": 4.4}, {"branch": 1, "at": "q = (0, 0, 1/5)", "equivalent_wavevectors": 2, "frequency_cm-1": 18, "speed_km_per_s": 2.5, "lifetime_ps": 120, "percent_of_heat": 4.1}, {"branch": 3, "at": "q = (0, 1/11, 0)", "equivalent_wavevectors": 2, "frequency_cm-1": 48, "speed_km_per_s": 5.6, "lifetime_ps": 14, "percent_of_heat": 3.1}, {"branch": 2, "at": "q = (0, 0, 1/5)", "equivalent_wavevectors": 2, "frequency_cm-1": 30, "speed_km_per_s": 4.2, "lifetime_ps": 30, "percent_of_heat": 2.8}, {"branch": 2, "at": "q = (0, 1/11, 1/5)", "equivalent_wavevectors": 4, "frequency_cm-1": 38, "speed_km_per_s": 3.6, "lifetime_ps": 17, "percent_of_heat": 2.7}, {"branch": 2, "at": "q = (0, 1/11, 0)", "equivalent_wavevectors": 2, "frequency_cm-1": 24, "speed_km_per_s": 3.1, "lifetime_ps": 40, "percent_of_heat": 2.7}, {"branch": 1, "at": "q = (1/3, 0, 1/5)", "equivalent_wavevectors": 4, "frequency_cm-1": 32, "speed_km_per_s": 2.4, "lifetime_ps": 28, "percent_of_heat": 2.3}], "heat_capacity_weighted_anharmonic_linewidth_percent_of_frequency": 2.0, "cubic_forces_at_classical_thermal_displacements_percent_of_harmonic": 14, "four_phonon_percent_of_heat_carrying_phonons_scattering": 14, "tunnelling_percent_of_conductivity": 10}, "structure": {"cell": {"a": 10.925, "b": 3.643, "c": 9.628}, "sites": [["Sr", "4c", 0.0843, 0.25, 0.1561], ["Y", "4c", 0.1097, 0.25, 0.5828], ["B", "4c", 0.2059, 0.25, 0.8645], ["O", "4c", 0.0019, 0.25, 0.3855], ["O", "4c", 0.0786, 0.25, 0.8605], ["O", "4c", 0.2655, 0.25, 0.9907], ["O", "4c", 0.2701, 0.25, 0.7406]], "relaxed_in": "r²SCAN", "starting_structure": "a guess, made by putting other elements into another crystal's structure, and relaxing or resizing it with learned potentials"}, "ground_state": {"method": "r²SCAN", "program": "dft", "energy_above_hull_meV_per_atom": 0, "magnetic_order": "none"}, "notes_on_the_results": {"notes": ["The conductivity would be 18% higher without four-phonon scattering, and 1% lower in the relaxation-time approximation.", "Our own correction for the longest sound waves, which phono3py's mesh samples poorly, gives 16% of the conductivity.", "The grains' walls are taken to scatter every phonon. The conductivity in grains includes 0.36 W/(m K) of tunnelling, which was calculated again with the walls' scattering added to the modes' widths. The values by axis within one grain include tunnelling.", "Tunnelling isn't calculated again for the mean values without four-phonon scattering and with one isotope of each element, but is held at 0.36 W/(m K).", "By the fitted force constants, the lowest optical mode at Γ is 63 cm⁻¹, moving the atoms mostly along b, with 53% of its kinetic energy on Y, 26% on Sr and 21% on O; and the lowest mode of the waves that double the cell, at q = (1/2, 0, 0), is 40 cm⁻¹, moving the atoms mostly along b, with 40% of its kinetic energy on Y, 33% on Sr and 24% on O. A mode can be low because its atoms are heavy, so these shares needn't show which atom is held most loosely.", "A separate calculation of its harmonic spectrum, by frozen waves, found no imaginary mode at its own wavevectors."]}, "run_times": {"this_property": ["Drawing of randomly displaced supercells: 3 s on 4 vCPUs (AMD EPYC).", "r²SCAN single point, 54 runs: from 8 s (140 atoms, 1 k-point) to 43 s (140 atoms, 2×2×2 k-mesh) on 16 vCPUs, summing to 16 min.", "r²SCAN DFPT permittivity and Born charges with their ground state (28 atoms, 32 k-points, further k-points of its own for the field's response): 22 s on 16 vCPUs (AMD EPYC).", "phono3py and FourPhonon, phonon Boltzmann transport with three-phonon scattering and randomly sampled four-phonon processes, after a fit of force constants to given forces (28 atoms, 165 three-phonon q-points): 5.3 min on 16 vCPUs (AMD EPYC).", "Together these used 5.8 vCPU-hours."]}}